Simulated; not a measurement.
{"series": "Diffusion of H along the Σ19 (331)[1-10] symmetric tilt boundary of metals", "what_changes": "the host", "about": "These values are gathered from the members' own records, and the series may have further members that aren't given here. A pair of members is compared in the methods that have both. The methods disagree on it if two put it in opposite orders, each by more than any stated margin, and it's otherwise too close to tell if one is within that margin. Signs are counted likewise. A percentage is null where the mean size is within the margin. Agreement between methods doesn't show that they're right.", "quantities": [{"quantity": "activation energy in the easiest direction, in eV", "methods_and_checks": ["r²SCAN forms and saddles in the DFT code, from a learned potential's search, with the other methods as single points on those structures, scaled to their own lattices. They're at 0 K, with one defect in a small periodic cell. Each activation energy counts from the lowest state in its own cell, so a boundary that binds the mover can have a higher one than the crystal and still carry more. H, B, C, N and O were made to travel only as interstitials. This sort missed its lab check, of activation energies in metals. Differences between guests in one metal were off by 0.41 eV, or 148% of their measured size. Differences between metals' self-diffusion were off by 0.50 eV, or 54% of their measured size. Most guests' measurements are of the triple product, which includes segregation, and were compared with the route's top over the guest in the perfect crystal. The median of three of our higher-energy boundaries stood for a polycrystal. Each was taken in its easiest direction, though a real polycrystal needs the harder ones too."], "members": [{"member": "Al (fcc)", "r²SCAN": 0.11, "PBEsol": 0.07, "RPBE": 0.1}, {"member": "Cu (fcc)", "r²SCAN": 0.16, "PBEsol": 0.12, "RPBE": 0.14}], "agreement": {"margin": 0.05, "all methods": {"on_each_member's_sign": {"agree": 2, "disagree": 0}, "on_each_pair's_order": {"agree": 0, "disagree": 0, "too_close_to_tell": 1}}, "PBEsol against r²SCAN": {"on_each_member's_sign": {"agree": 2, "disagree": 0}, "on_each_pair's_order": {"agree": 0, "disagree": 0, "too_close_to_tell": 1}, "mean_difference": -0.04, "mean_absolute_difference_as_percent_of_the_mean_size": 29.6, "mean_absolute_difference_in_changes_between_members_as_percent_of_their_mean_size": null}, "RPBE against r²SCAN": {"on_each_member's_sign": {"agree": 2, "disagree": 0}, "on_each_pair's_order": {"agree": 0, "disagree": 0, "too_close_to_tell": 1}, "mean_difference": -0.015, "mean_absolute_difference_as_percent_of_the_mean_size": 11.1, "mean_absolute_difference_in_changes_between_members_as_percent_of_their_mean_size": null}}}, {"quantity": "segregation energy of the lowest state, in eV (negative where it's bound)", "methods_and_checks": ["r²SCAN forms and saddles in the DFT code, from a learned potential's search, with the other methods as single points on those structures, scaled to their own lattices. They're at 0 K, with one defect in a small periodic cell. Each activation energy counts from the lowest state in its own cell, so a boundary that binds the mover can have a higher one than the crystal and still carry more. H, B, C, N and O were made to travel only as interstitials. This sort missed its lab check, of activation energies in metals. Differences between guests in one metal were off by 0.41 eV, or 148% of their measured size. Differences between metals' self-diffusion were off by 0.50 eV, or 54% of their measured size. Most guests' measurements are of the triple product, which includes segregation, and were compared with the route's top over the guest in the perfect crystal. The median of three of our higher-energy boundaries stood for a polycrystal. Each was taken in its easiest direction, though a real polycrystal needs the harder ones too."], "members": [{"member": "Al (fcc)", "r²SCAN": -0.39, "PBEsol": -0.31, "RPBE": -0.3}, {"member": "Cu (fcc)", "r²SCAN": -0.26, "PBEsol": -0.23, "RPBE": -0.2}], "agreement": {"margin": 0.05, "all methods": {"on_each_member's_sign": {"agree": 2, "disagree": 0}, "on_each_pair's_order": {"agree": 1, "disagree": 0}}, "PBEsol against r²SCAN": {"on_each_member's_sign": {"agree": 2, "disagree": 0}, "on_each_pair's_order": {"agree": 1, "disagree": 0}, "mean_difference": 0.055, "mean_absolute_difference_as_percent_of_the_mean_size": 16.9, "mean_absolute_difference_in_changes_between_members_as_percent_of_their_mean_size": 38.5}, "RPBE against r²SCAN": {"on_each_member's_sign": {"agree": 2, "disagree": 0}, "on_each_pair's_order": {"agree": 1, "disagree": 0}, "mean_difference": 0.075, "mean_absolute_difference_as_percent_of_the_mean_size": 23.1, "mean_absolute_difference_in_changes_between_members_as_percent_of_their_mean_size": 23.1}}}, {"quantity": "activation energy in the easiest direction less the perfect crystal's, in eV", "methods_and_checks": ["r²SCAN forms and saddles in the DFT code, from a learned potential's search, with the other methods as single points on those structures, scaled to their own lattices. They're at 0 K, with one defect in a small periodic cell. Each activation energy counts from the lowest state in its own cell, so a boundary that binds the mover can have a higher one than the crystal and still carry more. H, B, C, N and O were made to travel only as interstitials. This sort missed its lab check, of activation energies in metals. Differences between guests in one metal were off by 0.41 eV, or 148% of their measured size. Differences between metals' self-diffusion were off by 0.50 eV, or 54% of their measured size. Most guests' measurements are of the triple product, which includes segregation, and were compared with the route's top over the guest in the perfect crystal. The median of three of our higher-energy boundaries stood for a polycrystal. Each was taken in its easiest direction, though a real polycrystal needs the harder ones too."], "members": [{"member": "Al (fcc)", "r²SCAN": -0.1, "PBEsol": -0.1, "RPBE": -0.08}, {"member": "Cu (fcc)", "r²SCAN": -0.2, "PBEsol": -0.29, "RPBE": -0.17}], "agreement": {"margin": 0.05, "all methods": {"on_each_member's_sign": {"agree": 2, "disagree": 0}, "on_each_pair's_order": {"agree": 1, "disagree": 0}}, "PBEsol against r²SCAN": {"on_each_member's_sign": {"agree": 2, "disagree": 0}, "on_each_pair's_order": {"agree": 1, "disagree": 0}, "mean_difference": -0.045, "mean_absolute_difference_as_percent_of_the_mean_size": 30.0, "mean_absolute_difference_in_changes_between_members_as_percent_of_their_mean_size": 90.0}, "RPBE against r²SCAN": {"on_each_member's_sign": {"agree": 2, "disagree": 0}, "on_each_pair's_order": {"agree": 1, "disagree": 0}, "mean_difference": 0.025, "mean_absolute_difference_as_percent_of_the_mean_size": 16.7, "mean_absolute_difference_in_changes_between_members_as_percent_of_their_mean_size": 10.0}}}, {"quantity": "activation energy of that mover's dilute flux in the easiest direction less the perfect crystal's, in eV (with the segregation energy counted)", "methods_and_checks": ["r²SCAN forms and saddles in the DFT code, from a learned potential's search, with the other methods as single points on those structures, scaled to their own lattices. They're at 0 K, with one defect in a small periodic cell. Each activation energy counts from the lowest state in its own cell, so a boundary that binds the mover can have a higher one than the crystal and still carry more. H, B, C, N and O were made to travel only as interstitials. This sort missed its lab check, of activation energies in metals. Differences between guests in one metal were off by 0.41 eV, or 148% of their measured size. Differences between metals' self-diffusion were off by 0.50 eV, or 54% of their measured size. Most guests' measurements are of the triple product, which includes segregation, and were compared with the route's top over the guest in the perfect crystal. The median of three of our higher-energy boundaries stood for a polycrystal. Each was taken in its easiest direction, though a real polycrystal needs the harder ones too."], "members": [{"member": "Al (fcc)", "r²SCAN": -0.49, "PBEsol": -0.41, "RPBE": -0.38}, {"member": "Cu (fcc)", "r²SCAN": -0.46, "PBEsol": -0.52, "RPBE": -0.37}], "agreement": {"margin": 0.05, "all methods": {"on_each_member's_sign": {"agree": 2, "disagree": 0}, "on_each_pair's_order": {"agree": 0, "disagree": 0, "too_close_to_tell": 1}}, "PBEsol against r²SCAN": {"on_each_member's_sign": {"agree": 2, "disagree": 0}, "on_each_pair's_order": {"agree": 0, "disagree": 0, "too_close_to_tell": 1}, "mean_difference": 0.01, "mean_absolute_difference_as_percent_of_the_mean_size": 14.7, "mean_absolute_difference_in_changes_between_members_as_percent_of_their_mean_size": null}, "RPBE against r²SCAN": {"on_each_member's_sign": {"agree": 2, "disagree": 0}, "on_each_pair's_order": {"agree": 0, "disagree": 0, "too_close_to_tell": 1}, "mean_difference": 0.1, "mean_absolute_difference_as_percent_of_the_mean_size": 21.1, "mean_absolute_difference_in_changes_between_members_as_percent_of_their_mean_size": null}}}]}